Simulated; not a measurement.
{"material": "amorphous La₅₅Si₄₅ oxynitride with 29% N", "family": "silicate, aluminate and oxynitride glasses", "design": {"Al": 0, "Mg": 0, "Sr": 0, "La": 55, "Y": 0, "Sc": 0, "Ta": 0, "Ti": 0, "nitrogen": 29}, "nominal_atomic_percent": {"La": 21.94, "Si": 17.95, "O": 42.67, "N": 17.43}, "method": "One small cell of this glass, which a learned potential quenched from the melt. r²SCAN in the DFT code relaxed the atoms without spin, in a cell whose volume the potential had set, and HSE06 was run on the result. A gap lies between a cell's highest filled and lowest empty levels at Γ, so tail and defect states count. The formation energy is from the elements' crystals and O₂ and N₂ molecules, with no correction. The quench is many orders of magnitude faster than any real melt's, and the glass has no hydrogen or pores, so a deposited film may be denser or lighter. This composition may crystallise, unmix or lose nitrogen when it is really melted.", "check_against_measurements": "None of these values has been checked against measurements.", "atoms_in_the_cell": {"La": 16, "N": 14, "O": 33, "Si": 15}, "shows_crystalline_order": false, "formation_energy_ev_per_atom": -2.748, "r2scan_gap_ev": 2.9, "hse06_gap_ev": 3.838, "relaxation": {"converged": true, "steps": 8, "energy_change_ev": -0.2, "largest_force_left_ev_per_angstrom": 0.024}, "structure_from_the_learned_potential": {"cubic_cell_side_angstrom": 10.477, "positions_angstrom": {"La": [[6.499, 3.963, 9.498], [3.668, 6.963, 6.25], [6.689, 7.72, 8.96], [7.634, 8.232, 5.172], [8.319, 6.958, 1.593], [1.798, 5.746, 2.897], [10.132, 5.308, 9.12], [0.538, 2.053, 1.082], [3.679, 10.061, 3.576], [9.311, 3.573, 4.787], [3.39, 8.711, 10.038], [4.799, 2.728, 6.042], [10.367, 9.115, 8.807], [4.304, 2.099, 1.054], [1.116, 0.806, 6.244], [5.125, 6.021, 2.237]], "N": [[9.52, 0.424, 10.136], [5.664, 0.505, 2.356], [2.476, 1.358, 2.397], [8.495, 1.665, 1.727], [10.126, 9.215, 5.005], [8.856, 6.008, 5.755], [4.699, 1.559, 8.207], [0.488, 4.554, 6.709], [1.062, 6.746, 4.986], [9.932, 9.962, 2.244], [5.297, 10.324, 10.179], [7.826, 10.337, 4.139], [7.54, 9.291, 0.977], [2.215, 2.514, 7.594]], "O": [[4.396, 7.53, 8.437], [3.609, 3.786, 3.001], [3.033, 6.358, 0.625], [6.888, 7.068, 3.379], [6.309, 6.691, 6.516], [0.266, 7.113, 7.541], [2.318, 10.349, 8.231], [8.593, 4.259, 2.623], [2.375, 9.137, 5.487], [2.197, 5.147, 8.696], [2.545, 1.558, 10.133], [9.204, 3.107, 9.424], [1.043, 3.528, 3.467], [10.113, 1.367, 4.394], [9.63, 1.007, 7.607], [4.808, 8.577, 1.596], [6.396, 3.508, 1.316], [5.381, 0.708, 4.93], [7.77, 5.504, 8.254], [1.2, 9.011, 0.382], [6.549, 6.125, 0.241], [6.95, 4.013, 6.254], [4.171, 4.173, 10.219], [7.245, 1.551, 8.938], [2.816, 1.958, 4.909], [9.142, 7.385, 9.779], [3.778, 6.78, 3.905], [6.551, 9.766, 7.782], [0.102, 7.169, 1.904], [1.651, 8.679, 3.105], [1.432, 4.314, 0.511], [3.337, 4.664, 6.413], [6.968, 2.496, 3.748]], "Si": [[2.996, 1.383, 8.573], [5.935, 9.759, 1.196], [2.461, 2.666, 3.479], [8.673, 0.098, 1.122], [6.548, 0.855, 3.771], [7.472, 5.505, 6.619], [2.042, 4.142, 7.295], [5.933, 0.476, 8.72], [0.568, 8.738, 1.845], [0.042, 6.154, 6.216], [9.492, 10.399, 3.917], [1.093, 8.403, 4.729], [8.93, 1.537, 8.985], [2.755, 4.975, 10.253], [7.637, 2.974, 2.247]]}}, "structure_relaxed_by_dft": {"cubic_cell_side_angstrom": 10.477, "positions_angstrom": {"La": [[6.562, 3.988, 9.588], [3.68, 6.975, 6.231], [6.696, 7.726, 8.988], [7.635, 8.275, 5.242], [8.322, 7.186, 1.636], [1.813, 5.708, 2.91], [10.125, 5.384, 9.17], [0.556, 2.061, 1.087], [3.662, 10.057, 3.59], [9.192, 3.523, 4.885], [3.404, 8.658, 10.052], [4.761, 2.693, 6.063], [10.414, 9.184, 8.769], [4.324, 2.073, 0.984], [1.078, 0.867, 6.195], [5.179, 5.972, 2.293]], "N": [[9.51, 0.447, 10.08], [5.604, 0.461, 2.38], [2.51, 1.348, 2.353], [8.482, 1.668, 1.672], [10.105, 9.216, 4.965], [8.84, 6.0, 5.785], [4.687, 1.505, 8.176], [0.47, 4.536, 6.726], [1.061, 6.734, 4.997], [9.896, 9.902, 2.205], [5.269, 10.307, 10.155], [7.814, 10.288, 4.074], [7.507, 9.34, 0.919], [2.267, 2.516, 7.531]], "O": [[4.381, 7.526, 8.426], [3.658, 3.763, 3.033], [3.059, 6.337, 0.64], [6.887, 7.114, 3.417], [6.296, 6.681, 6.529], [0.245, 7.109, 7.547], [2.277, 10.361, 8.199], [8.599, 4.192, 2.737], [2.321, 9.13, 5.513], [2.176, 5.141, 8.71], [2.516, 1.605, 10.087], [9.165, 3.16, 9.424], [1.098, 3.498, 3.477], [10.089, 1.36, 4.327], [9.596, 1.131, 7.566], [4.847, 8.52, 1.548], [6.392, 3.51, 1.399], [5.4, 0.645, 4.969], [7.764, 5.525, 8.285], [1.215, 9.036, 0.376], [6.65, 6.122, 0.319], [6.943, 4.017, 6.288], [4.19, 4.183, 10.187], [7.218, 1.589, 8.95], [2.851, 1.877, 4.866], [9.16, 7.49, 9.747], [3.788, 6.775, 3.902], [6.652, 9.765, 7.82], [0.152, 7.136, 1.844], [1.639, 8.675, 3.109], [1.466, 4.311, 0.537], [3.31, 4.693, 6.391], [6.964, 2.436, 3.777]], "Si": [[2.979, 1.369, 8.547], [5.902, 9.761, 1.175], [2.509, 2.643, 3.456], [8.671, 0.108, 1.072], [6.523, 0.806, 3.775], [7.458, 5.513, 6.656], [2.037, 4.149, 7.293], [5.947, 0.471, 8.712], [0.59, 8.716, 1.824], [0.037, 6.136, 6.22], [9.471, 10.387, 3.872], [1.069, 8.394, 4.725], [8.907, 1.592, 8.968], [2.776, 4.969, 10.257], [7.64, 2.942, 2.287]]}}, "run_times": ["a learned potential's quench at 7 K/ps in LAMMPS, 4 melts to a run, 4 runs (401 atoms): 4,425 to 4,826 s each on 4 vCPUs (AMD EPYC).", "a learned potential's quench of 6 small cells in LAMMPS (80 atoms): 253 s on 4 vCPUs (AMD EPYC).", "r²SCAN relaxation, 6 runs (78 to 83 atoms): 36 to 195 s each on 16 vCPUs (AMD EPYC, Intel Xeon).", "r²SCAN single point, 6 runs (78 to 83 atoms): 7 to 13 s each on 16 vCPUs (AMD EPYC, Intel Xeon).", "HSE06 single point, 6 runs (78 to 83 atoms): 19 to 42 s each on 16 vCPUs (AMD EPYC, Intel Xeon)."]}